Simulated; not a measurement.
{"film": "amorphous In–Ga oxide (In:Ga = 2:1)", "defect": "one added F", "series": "Added F atoms in amorphous In–Ga oxide (In:Ga = 2:1), from site to site", "method": "Plane-wave PAW DFT in our DFT code, at the one k-point (¼, ¼, ¼) and at the film's own fixed lattice. r²SCAN found the structures, with the middle of a smooth cutoff at 330 eV in the searches and then at 540 eV. HSE06, DD-PBE0 and HISS are single points at those structures, at 510 eV. DD-PBE0 has 1/ε∞ = 0.259 of exact exchange, by the film's calculated ε∞, and HISS is a double range-separated hybrid. An even number of electrons was relaxed without spin, and then tested for a lower magnetic state in r²SCAN, but not in the hybrids. \"HSE06, relaxed\" is no single point, but has each structure converged again in HSE06. At each charge DFT relaxed starting structures about the site. Where a first round of those gave a form of the wanted sort, with an even number of electrons, a learned potential proposed more. The lowest form of that sort was taken, which needn't be the lowest in the cell. Where hops were searched, it then settled, step by step, into any lower minimum that it reaches with its charge kept, either over less than 0.2 eV or, if that minimum is no hop away, by a way no higher than its lowest hop. The film wasn't annealed about it. Only the ion F⁻ was searched, between the film's atoms or in the place of an O that it pushes out. The first starts lay within about 3.5 Å of the chosen O, and were followed wherever they relaxed to. A hop moves the defect by over 1.5 Å, or changes which anions are bonded to each other. It keeps its charge all the way, and in r²SCAN has a barrier back of at least 0.15 eV. Ways on which the charge leaves for a band weren't aimed at, and don't count. A move of under 2.5 Å counts only if the ion both loses a metal and gains one. Changing places with an O was hardly searched. A hop may only cross the void that it's in, and leaving that can take several times as much, so the lowest doesn't show how mobile it is. A hop's barrier is r²SCAN's highest saddle over the start, with no zero-point energy or correction for images. Where it has several, those within 0.1 eV of that one were tested too, and some lower ones, as where its prefactor is large. Its rate adds the waiting time over any of them that lengthens the wait by a quarter or more in some method. An untested one may still be the slowest. A rate is along that one way, and counts no time in any minimum but the start. A hop's end may fall further. A single hop may be undone, so these aren't the activation energies of diffusion. Climbing-image nudged elastic bands (NEBs) ran towards the likeliest neighbouring minima. A saddle was sought at each hump, and any that converged was relaxed down both sides, until saddles, or NEBs with no hump, joined the two ends, or a few rounds had run. The lowest hops found are given, with each sort of end in turn. Rates are from harmonic transition-state theory with quantum modes and no thermal expansion, times Skodje and Truhlar's tunnelling factor for a parabolic barrier. A prefactor is one saddle's rate divided by exp(−barrier/kT), so it includes the zero-point energy, which the barrier leaves out. Every method's rate has r²SCAN's prefactor, in which any other mode within 15 cm⁻¹ of zero counts as 15. The modes are the whole cell's, at the lower cutoff. Structures and charges are r²SCAN's. A way that was still unjoined after a few rounds of NEBs was dropped, unless those put it under every joined hop, in which case more were run. In, Ga and Zn count as bonded to O, F or N within 2.65, 2.35 and 2.5 Å, and to Cl within 0.35 more. Two anions are bonded within 2.1 Å, or 2.3 with Cl. A metal's count of O leaves out an added O₂. Its bond to O is broken or made if it passes that length by 0.15 Å on both sides.", "film's_making": "The film is modelled by 8 cubic, periodic and stoichiometric cells of 180 atoms, with no surface and no hydrogen of their own. A learned potential cooled each from a melt, at 10 K/ps from 1,900 to 700 K, at no pressure. r²SCAN relaxed the cells to zero pressure, though a cube keeps a shear stress of about 1 GPa, and aged them: it put a vacancy (neutral, and +2) or a proton at each O, or a hydride beside each metal atom, relaxed, undid that and relaxed again, and kept any form that was over 0.04 eV lower with no O–O or metal–metal bond. A wider search can still find lower ones. A sputtered or ALD film isn't made so, and its structure may differ.", "known_errors": "At 14 sites of seven such defects in two compositions, r²SCAN's search was repeated with about twice the starts and paths. Two, of F and Cl in an O's place, found lower starts and hadn't ended. Of the others' 14 lowest barriers, eight stayed within 0.05 eV, and six fell, by 3 to 23%, so a lower hop is often missed. Converged again in cells four times as large, in r²SCAN at the lower cutoff, 13 barriers moved by 0.06 eV (root mean square; 4% of their mean), and one of them by about 20%. Another, which moves 26 atoms, didn't converge there. At the same structures, 94 r²SCAN barriers, none of them O₂'s, differed in VASP by 0.05 eV (root mean square; 4% of their mean), and the oxide ion's by 9%. Against the RPA at the same structures, 131 barriers of F, Cl, N₂ and the oxide ion differed by 8% in r²SCAN, 4% in HSE06, 5% in DD-PBE0 and 14% in HISS (root mean squares, over their mean of 1.3 eV). These defects' prefactors weren't tested, and nor was the harmonic approximation.", "lab_check": "We know of no measured barrier or rate that is surely this defect's, so these values are unchecked.", "cell": {"atoms": "In48 Ga24 O108", "side_Å": 13.28, "film's_density_g/cm³": 6.44}, "site": "cell 6, site 78, an O that was chosen at random, apart from its cell's others", "charges": [{"charge": "−1", "start": {"it_is": "a fluoride ion", "its_anions": [{"atom": "F", "its_metals_(and_how_many_O_each_has)": "Ga at 1.87 Å (3 O), In at 2.24 Å (5 O)", "Bader_charge_e": -0.8}]}, "search": "21 relaxations at neighbouring places, 21 NEBs and 19 saddles, some of which may be the same", "hops": [{"hop": "F moves to another place", "found_by": "the search from cell 6, site 137, which reached this same start", "its_move_Å": 2.62, "its_metals": {"kept": "none", "lost": "InGa", "gained": "In2"}, "saddles_on_the_way": 1, "film's_change": {"furthest_move": "F by 2.62 Å", "move_over_0.5_Å": "1 F and 1 O", "bonds_broken": "1 Ga–O", "bonds_made": "1 Ga–O"}, "saddle": {"its_unstable_mode_moves_most": "F", "its_anions": [{"atom": "F", "its_metals_(and_how_many_O_each_has)": "In at 2.35 Å (5 O), In at 2.39 Å (6 O)", "Bader_charge_e": -0.82}], "atoms_within_3.5_Å_of_the_moving_F_xyz": "F 0.00 0.00 0.00; In 0.54 -2.12 0.87; In -1.18 -1.15 -1.73; O 0.82 -1.95 -1.30; Ga -2.20 -0.39 1.27; O -1.56 -2.02 0.61; O -0.78 0.85 -2.36; In 2.13 -0.40 -1.57; O -1.00 0.27 2.49; O 2.25 -0.94 1.56; O 0.96 2.32 1.48; O -2.92 -0.06 -0.50; O 1.85 1.54 -1.93; Ga 0.33 2.59 -1.80; In 2.59 1.09 1.72", "imaginary_wavenumber_cm⁻¹": 71}, "end": {"it_is": "a fluoride ion", "its_anions": [{"atom": "F", "its_metals_(and_how_many_O_each_has)": "In at 2.14 Å (4 O), In at 2.27 Å (5 O)", "Bader_charge_e": -0.8}]}, "end_over_the_start_eV": {"r²SCAN": 0.17, "HSE06": 0.15, "DD-PBE0": 0.15, "HISS": 0.14, "HSE06, relaxed": 0.15}, "barrier_eV": {"r²SCAN": 0.37, "HSE06": 0.4, "DD-PBE0": 0.4, "HISS": 0.46, "HSE06, relaxed": 0.4}, "barrier's_range_across_methods": {"eV": 0.09, "percent_of_their_mean": 22}, "zero-point_change_eV": 0.0, "rates": {"100 °C": {"prefactor_THz": 0.66, "log10_of_the_rate_per_second": {"r²SCAN": 6.8, "HSE06": 6.4, "DD-PBE0": 6.4, "HISS": 5.6, "HSE06, relaxed": 6.4}, "range_in_decades": 1.2}, "250 °C": {"prefactor_THz": 0.64, "log10_of_the_rate_per_second": {"r²SCAN": 8.2, "HSE06": 7.9, "DD-PBE0": 7.9, "HISS": 7.4, "HSE06, relaxed": 8.0}, "range_in_decades": 0.9}, "400 °C": {"prefactor_THz": 0.63, "log10_of_the_rate_per_second": {"r²SCAN": 9.0, "HSE06": 8.8, "DD-PBE0": 8.8, "HISS": 8.4, "HSE06, relaxed": 8.8}, "range_in_decades": 0.7}}}, {"hop": "F moves to another place", "its_move_Å": 2.62, "its_metals": {"kept": "none", "lost": "InGa", "gained": "In2"}, "saddles_on_the_way": 3, "at_the_highest": "a rearrangement on the way", "film's_change": {"furthest_move": "F by 2.62 Å", "move_over_0.5_Å": "1 F and 1 O", "bonds_broken": "1 Ga–O", "bonds_made": "1 Ga–O"}, "saddle": {"its_unstable_mode_moves_most": "Ga", "its_anions": [{"atom": "F", "its_metals_(and_how_many_O_each_has)": "Ga at 2.00 Å (5 O), In at 2.39 Å (5 O)", "Bader_charge_e": -0.81}], "moving_O's_metals": "In at 2.10 Å (5 O), In at 2.18 Å (6 O), In at 2.25 Å (6 O)", "atoms_within_3.5_Å_of_the_moving_O_xyz": "O 0.00 0.00 0.00; In 0.40 1.88 -0.83; In -2.05 -0.31 0.69; In 1.68 -0.98 -1.13; Ga 0.77 -0.50 2.29; O 1.52 -1.76 1.17; O -1.00 -0.39 2.72; O 2.27 0.93 -1.76; F 2.32 1.87 0.59; O -1.23 2.86 -0.03; O -2.88 0.52 -1.11; O -1.63 -2.41 1.29; O 1.03 -2.95 -1.26; In 0.08 -3.38 0.55", "imaginary_wavenumber_cm⁻¹": 98}, "end": {"it_is": "a fluoride ion", "its_anions": [{"atom": "F", "its_metals_(and_how_many_O_each_has)": "In at 2.14 Å (4 O), In at 2.27 Å (5 O)", "Bader_charge_e": -0.8}]}, "end_over_the_start_eV": {"r²SCAN": 0.17, "HSE06": 0.15, "DD-PBE0": 0.15, "HISS": 0.14, "HSE06, relaxed": 0.15}, "barrier_eV": {"r²SCAN": 0.57, "HSE06": 0.58, "DD-PBE0": 0.59, "HISS": 0.66, "HSE06, relaxed": 0.58}, "barrier's_range_across_methods": {"eV": 0.09, "percent_of_their_mean": 14}, "zero-point_change_eV": -0.02, "other_saddles_that_slow_it": [{"over_r²SCAN's_highest_eV": {"r²SCAN": 0.0, "HSE06": 0.0, "DD-PBE0": 0.0, "HISS": -0.05}, "imaginary_wavenumber_cm⁻¹": 75, "zero-point_change_eV": -0.02, "prefactor_THz": {"100 °C": 18.0, "250 °C": 18.0, "400 °C": 17.0}}], "rates": {"100 °C": {"prefactor_THz": 6.4, "log10_of_the_rate_per_second": {"r²SCAN": 4.9, "HSE06": 4.9, "DD-PBE0": 4.8, "HISS": 3.9, "HSE06, relaxed": 4.9}, "range_in_decades": 1.1}, "250 °C": {"prefactor_THz": 6.1, "log10_of_the_rate_per_second": {"r²SCAN": 7.1, "HSE06": 7.1, "DD-PBE0": 7.0, "HISS": 6.4, "HSE06, relaxed": 7.1}, "range_in_decades": 0.8}, "400 °C": {"prefactor_THz": 5.9, "log10_of_the_rate_per_second": {"r²SCAN": 8.4, "HSE06": 8.3, "DD-PBE0": 8.3, "HISS": 7.8, "HSE06, relaxed": 8.3}, "range_in_decades": 0.6}}, "notes": ["Its rates count the other saddle given too, while the barrier and the prefactor beside them are those of r²SCAN's highest alone. A height over it is from single points at both saddles, as the search left them, with spin tested only at a narrow gap. Relaxed HSE06 takes HSE06's."]}, {"hop": "F moves to another place", "its_move_Å": 2.16, "its_metals": {"kept": "In", "lost": "Ga", "gained": "In"}, "saddles_on_the_way": 1, "film's_change": {"furthest_move": "F by 2.16 Å", "move_over_0.5_Å": "1 F, 7 O and 2 In", "bonds_broken": "4 In–O and 3 Ga–O", "bonds_made": "4 In–O and 1 Ga–O"}, "saddle": {"its_unstable_mode_moves_most": "O", "its_anions": [{"atom": "F", "its_metals_(and_how_many_O_each_has)": "In at 2.17 Å (4 O), In at 2.27 Å (4 O)", "Bader_charge_e": -0.8}], "moving_O's_metals": "Ga at 1.84 Å (5 O), In at 2.14 Å (6 O), In at 2.22 Å (5 O)", "atoms_within_3.5_Å_of_the_moving_O_xyz": "O 0.00 0.00 0.00; Ga 1.41 -0.93 0.71; In -0.52 1.13 -1.74; In -1.55 -1.58 0.07; O -0.49 0.20 2.58; O 0.11 -2.57 0.79; O 2.50 0.86 0.52; Ga -1.50 1.49 1.72; O -2.11 -0.46 -1.68; O -1.97 1.95 -0.09; In 1.14 2.54 0.74; O 1.14 2.42 -1.37; O 0.30 -0.30 -3.06; O 2.09 -1.34 2.40; O 2.89 -1.91 0.13", "imaginary_wavenumber_cm⁻¹": 42}, "end": {"it_is": "a fluoride ion", "its_anions": [{"atom": "F", "its_metals_(and_how_many_O_each_has)": "In at 2.16 Å (4 O), In at 2.32 Å (5 O)", "Bader_charge_e": -0.81}]}, "end_over_the_start_eV": {"r²SCAN": 0.27, "HSE06": 0.32, "DD-PBE0": 0.31, "HISS": 0.27, "HSE06, relaxed": 0.31}, "barrier_eV": {"r²SCAN": 0.93, "HSE06": 0.94, "DD-PBE0": 0.94, "HISS": 0.9, "HSE06, relaxed": 0.93}, "barrier's_range_across_methods": {"eV": 0.04, "percent_of_their_mean": 5}, "zero-point_change_eV": 0.02, "rates": {"100 °C": {"prefactor_THz": 1.8, "log10_of_the_rate_per_second": {"r²SCAN": -0.3, "HSE06": -0.5, "DD-PBE0": -0.4, "HISS": 0.1, "HSE06, relaxed": -0.4}, "range_in_decades": 0.6}, "250 °C": {"prefactor_THz": 2.0, "log10_of_the_rate_per_second": {"r²SCAN": 3.4, "HSE06": 3.2, "DD-PBE0": 3.3, "HISS": 3.6, "HSE06, relaxed": 3.3}, "range_in_decades": 0.4}, "400 °C": {"prefactor_THz": 2.2, "log10_of_the_rate_per_second": {"r²SCAN": 5.4, "HSE06": 5.3, "DD-PBE0": 5.3, "HISS": 5.6, "HSE06, relaxed": 5.3}, "range_in_decades": 0.3}}}], "barriers_of_the_other_hops_that_were_found,_in_r²SCAN_at_the_lower_cutoff_eV": [1.57, 1.84, 2.06, 2.45], "notes": ["r²SCAN's search also met a minimum 0.17 eV under the start, with the defect 3.4 Å away and 17 of the atoms moved by over 0.5 Å. That may be a gain of the film's own."]}], "note_on_the_runs": "A run of rough relaxations has up to four, with the time of all and the steps of the longest.", "run_times": ["rough r²SCAN relaxations of a search, in our DFT code, 12 runs (181 atoms): 151 to 1,208 s each on 4 vCPUs (AMD EPYC, Intel Xeon).", "rough r²SCAN bands, with their saddles and descents, in our DFT code, 49 runs (181 atoms): 335 to 7,933 s each on 4 vCPUs (AMD EPYC, AMD EPYC 9755, Intel Xeon).", "r²SCAN saddle search and single point, in our DFT code, 4 runs (181 atoms): 312 to 376 s each on 8 vCPUs (AMD EPYC 9755).", "single points in HSE06, DD-PBE0, HISS, with the search for lower states, in our DFT code, 8 runs (181 atoms): 40 to 45 s each on one H100.", "HSE06 saddle search and single point, in our DFT code, 4 runs (181 atoms): 30 to 35 s each on one H100.", "r²SCAN relaxation and single point, in our DFT code, 4 runs (181 atoms): 298 to 366 s each on 8 vCPUs (AMD EPYC 9755, Intel Xeon 6975P-C).", "HSE06 relaxation and single point, in our DFT code, 4 runs (181 atoms): 22 to 31 s each on one H100.", "the whole cell's rough r²SCAN force constants, by finite differences, in our DFT code, 7 runs (181 atoms): 230 to 264 s each on one H100.", "single points in r²SCAN, HSE06, DD-PBE0, HISS, with the search for lower states, in our DFT code, 2 runs (181 atoms): 57 to 61 s each on one H100."]}